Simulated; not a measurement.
{"material": "F-43m CdSe(110) on Pnma Sr₃GeO(100)", "family": "junctions of semiconductors and insulators", "design": {"substrate": "Sr3GeO", "film": "CdSe F-43m", "fit": 1}, "method": "One abrupt interface between two stoichiometric slabs in vacuum, at 0 K, with the film strained to the substrate. Indices are on the axes of each space group's standard setting. Each crystal was relaxed beforehand in r²SCAN+rVV10 in VASP. The learned potential PET-MAD ranked its faces and endings, and with D3 chose the arrangement, and but for magnetic metals and some other magnets set the film's thinning and inner displacements and each slab's far face, which DFT holds as they are. r²SCAN+rVV10 in our DFT code (PAW, 480 eV, dipole correction) relaxed up to 6 Å on each side of the interface, and the same atoms of each slab alone, for up to three pairs of endings. The values are those of the pair with the highest work of separation less the cost of its two cuts, which is the potential's less what the bare slabs gain in DFT. Band edges are those of the unstrained bulk crystals in HSE06, plus any spin–orbit shift from r²SCAN in VASP, lined up by the atoms' potentials in each slab's middle, and followed to the interface along any field there.", "check_against_measurements": {"summary": "The valence offsets were compared with published measurements on 103 pairs, whatever face was measured, and the conduction offsets on 40, many of them derived from measured gaps. They were 0.91 and 0.93 eV off (root mean square). Half of the valence offsets were within 0.38 eV, but 19 missed by over 1 eV, and the worst by 3.9 eV. Sorted afterwards, those with a face that is said to be made neutral by a partly filled plane, or with a warning of a field, did no better than predicting no change, and those with a gap of over 6 eV were about 1.2 eV off. The work and the dipole are unchecked. About a fifth of the library was added after this comparison: most of its magnets, ordered alloys and semimetals, every crystal of over 24 atoms, and those with Pr, Nd or a noble gas.", "properties": {"valence offset": {"bar": "missed, with a mean error in a change of 0.92 eV, against a bar of 0.35 and 1.76 for predicting no change", "least_change_taken_as_resolved": "0.95 eV"}, "conduction offset": {"bar": "missed, with a mean error in a change of 0.70 eV, against a bar of 0.35 and 1.42 for predicting no change", "least_change_taken_as_resolved": "0.95 eV"}}}, "known_limit": "Our DFT code often warns that a k-mesh, which is shifted off Γ, lacks the crystal's symmetry. For 107 bulk crystals with that warning, the HSE06 gaps were within 0.1 eV of VASP's. Its effect on the slabs is untested.", "warnings": ["Nothing tests how far the two crystals would react in time, or whether this interface could be grown. Other faces, endings or oxygen contents can give very different values."], "caution": "Some of these results are doubtful; see the notes after them.", "substrate": {"formula": "Sr3GeO", "space_group": "Pnma", "lattice_lengths_A": [7.117, 10.069, 7.128], "face": "(100)", "cells_in_the_ending": 1, "outer_planes_before_relaxing": "Sr, Sr at 0.3 Å, Sr₂Ge₂O₂ at 2.0 Å (the cut goes through a plane of Sr₂, and leaves it partly filled, with Sr)", "on_the_relaxed_bare_face": "each element's outermost atom lies at a depth of 0.0 Å for Sr, 1.3 Å for O and 1.5 Å for Ge", "hse06_gap_eV": 0.66, "r2scan_rvv10_gap_without_spin_orbit_coupling_eV": 0.51, "spin_orbit_coupling_included": true, "bare_ionisation_energy_eV": 1.98, "bare_electron_affinity_eV": 1.32}, "film": {"formula": "CdSe", "space_group": "F-43m", "lattice_lengths_A": [6.111, 6.111, 6.111], "face": "(110)", "cells_in_the_ending": 1, "outer_planes_before_relaxing": "CdSe, CdSe at 2.2 Å", "on_the_relaxed_bare_face": "each element's outermost atom lies at a depth of 0.0 Å for Se and 0.8 Å for Cd", "note": "The lattice lengths are the unstrained crystal's, and the bare levels the strained film's.", "hse06_gap_eV": 1.39, "r2scan_rvv10_gap_without_spin_orbit_coupling_eV": 1.01, "spin_orbit_coupling_included": true, "bare_ionisation_energy_eV": 6.12, "bare_electron_affinity_eV": 4.73}, "fit": "3 cells of CdSe(110) on 1 of Sr₃GeO(100), with [1-1-2] along [001], in 71.8 Å² and 136 atoms; the film is strained by −4.8% and −4.9% in the plane and +5.2% along its normal", "values": {"valence_offset_eV": -1.24, "conduction_offset_eV": -0.51, "work_of_separation_J_per_m2": 1.41, "shortest_distance_across_A": 2.51, "interface_dipole_eV": 2.91, "alignment": "staggered (type II), with the lower conduction edge in CdSe and the higher valence edge in Sr₃GeO"}, "standard_errors": {"valence_offset_eV": 0.2, "conduction_offset_eV": 0.2, "interface_dipole_eV": 0.2}, "definitions": {"valence_offset_eV": "The film's valence edge less the substrate's.", "conduction_offset_eV": "The film's conduction edge less the substrate's.", "work_of_separation_J_per_m2": "The energy to part the interface into two relaxed slabs, with the film still strained.", "shortest_distance_across_A": "The shortest distance between an atom of the substrate and one of the film.", "interface_dipole_eV": "How far joining raises the film's levels against the substrate's, from where a common vacuum level puts them.", "standard_errors": "Rough allowances for tied endings, a field in a slab, charge in r²SCAN's bands or a semimetal's gap on the k-mesh. They aren't statistical, and leave out the method's own error."}, "search": ["the learned potential PET-MAD, with D3's dispersion, relaxed 48 placings of 2 pairs of endings, and has a work of separation of 1.33 J/m² for this one", "Sr₃GeO ends, before relaxing and in one cell of its face, in Sr, Sr at 0.3 Å, Sr₂Ge₂O₂ at 2.0 Å (the cut goes through a plane of Sr₂, and leaves it partly filled, with Sr)", "CdSe ends, before relaxing and in one cell of its face, in CdSe, CdSe at 2.2 Å"], "other_endings": ["in the same DFT with Sr₃GeO ending in Sr₂, Sr₂Ge₂O₂ at 1.6 Å, which ranks 0.26 J/m² behind: valence offset −1.95 eV, conduction offset −1.22 eV, dipole +2.20 eV and work of separation 1.10 J/m², with a bare ionisation energy of 1.98 eV for Sr₃GeO and Cd–Ge nearest across (its joined cell's furthest atom, of Cd, moved 1.56 Å; less sure, for charge in r²SCAN's own bands and a rearranged joined cell)"], "bonding": "shortest distance across 2.51 Å (Cd–Ge, the film's atom first); contacts within 1.17 times their covalent radii and 0.7 Å of both atoms' shortest: Cd–Ge 2.8 per nm² at 2.51–2.53 Å, Se–Sr 12.5 per nm² at 3.00–3.54 Å, Cd–Sr 1.4 per nm² at 3.59 Å", "structure": {"cell_A": [[7.128, 0.0, 0.0], [0.0, 10.069, 0.0], [0.0, 0.0, 64.0]], "symbols": "Sr Sr Ge Sr O O Sr Ge Sr Sr Sr Sr Ge Sr O O Sr Ge Sr Sr Sr Sr Ge Sr O O Sr Ge Sr Sr Sr Sr Ge Sr O O Sr Ge Sr Sr Sr Sr Ge Sr O O Sr Ge Sr Sr Sr Sr Ge Sr O O Sr Ge Sr Sr Sr Sr Ge Sr O O Sr Ge Sr Sr Cd Se Cd Se Cd Se Cd Se Cd Se Cd Se Cd Se Cd Se Cd Se Cd Se Cd Se Cd Se Cd Se Cd Se Cd Se Cd Se Cd Se Cd Se Cd Se Cd Se Cd Se Cd Se Cd Se Cd Se Cd Se Cd Se Cd Se Cd Se Cd Se Cd Se Cd Se Cd Se Cd Se", "substrate_atoms": 70, "positions_from_the_learned_potential_A": [[6.18, 5.04, 7.62], [1.11, 0.03, 7.67], [0.1, 7.49, 9.14], [3.78, 2.51, 8.83], [3.23, 10.05, 8.92], [4.01, 5.01, 8.85], [3.36, 7.48, 8.81], [0.01, 2.48, 9.17], [5.47, 9.83, 10.43], [5.32, 5.29, 10.85], [1.97, 0.21, 11.01], [1.79, 4.81, 10.68], [3.59, 7.58, 12.42], [6.76, 2.49, 12.48], [7.1, 10.06, 12.54], [0.01, 5.02, 12.55], [0.38, 7.55, 12.55], [3.53, 2.58, 12.6], [5.17, 9.77, 14.13], [5.17, 5.33, 14.13], [1.61, 0.29, 14.47], [1.61, 4.74, 14.47], [7.1, 7.55, 15.96], [3.97, 2.52, 16.03], [3.56, 0.0, 16.08], [3.56, 5.03, 16.08], [3.16, 7.55, 16.12], [0.03, 2.52, 16.19], [5.52, 9.77, 17.68], [5.52, 5.33, 17.68], [1.95, 0.29, 18.03], [1.95, 4.74, 18.03], [3.59, 7.55, 19.52], [6.72, 2.52, 19.59], [0.0, 0.0, 19.63], [0.0, 5.03, 19.63], [0.41, 7.55, 19.68], [3.54, 2.52, 19.75], [5.17, 9.77, 21.24], [5.17, 5.33, 21.24], [1.61, 0.29, 21.58], [1.61, 4.74, 21.58], [7.1, 7.55, 23.08], [3.97, 2.52, 23.15], [3.56, 0.0, 23.19], [3.56, 5.03, 23.19], [3.16, 7.55, 23.24], [0.03, 2.52, 23.31], [5.52, 9.77, 24.8], [5.52, 5.33, 24.8], [1.95, 0.29, 25.14], [1.95, 4.74, 25.14], [3.62, 7.59, 26.57], [6.77, 2.47, 26.66], [0.0, 10.06, 26.76], [0.02, 5.05, 26.66], [0.35, 7.59, 26.7], [3.55, 2.49, 26.75], [5.15, 9.93, 28.6], [5.19, 5.21, 28.3], [1.57, 0.14, 28.87], [1.66, 4.87, 28.6], [7.11, 7.34, 29.82], [3.63, 2.72, 30.43], [3.43, 0.03, 30.48], [3.58, 5.06, 30.02], [3.4, 7.35, 30.5], [6.8, 2.69, 29.79], [3.32, 0.06, 32.91], [6.47, 4.99, 32.14], [2.7, 6.09, 55.59], [4.95, 7.02, 56.38], [5.85, 6.38, 54.02], [5.97, 3.77, 53.78], [2.35, 6.34, 51.55], [4.84, 7.09, 51.66], [5.86, 6.37, 49.34], [5.97, 3.77, 49.34], [2.3, 6.37, 47.07], [4.79, 7.13, 47.06], [5.86, 6.37, 44.79], [5.97, 3.77, 44.79], [2.3, 6.37, 42.52], [4.79, 7.13, 42.52], [5.86, 6.37, 40.25], [5.97, 3.77, 40.25], [2.27, 6.24, 38.06], [4.74, 7.09, 37.99], [5.75, 6.37, 35.73], [6.02, 3.8, 35.32], [2.69, 5.7, 34.14], [4.61, 7.25, 33.36], [5.08, 9.45, 55.59], [0.2, 0.31, 56.38], [1.1, 9.73, 54.02], [1.22, 7.13, 53.78], [4.73, 9.7, 51.55], [0.09, 0.38, 51.66], [1.11, 9.73, 49.34], [1.22, 7.13, 49.34], [4.67, 9.73, 47.07], [0.03, 0.41, 47.06], [1.11, 9.73, 44.79], [1.22, 7.13, 44.79], [4.67, 9.73, 42.52], [0.03, 0.41, 42.52], [1.11, 9.73, 40.25], [1.22, 7.13, 40.25], [4.82, 9.68, 38.14], [0.09, 0.58, 38.05], [1.54, 9.63, 36.21], [1.18, 7.03, 35.77], [0.05, 8.44, 32.0], [0.21, 0.04, 33.89], [0.32, 2.74, 55.59], [2.57, 3.67, 56.38], [3.48, 3.02, 54.02], [3.59, 0.42, 53.78], [7.1, 2.98, 51.55], [2.46, 3.74, 51.66], [3.49, 3.01, 49.34], [3.6, 0.41, 49.34], [7.05, 3.01, 47.07], [2.41, 3.77, 47.06], [3.49, 3.01, 44.79], [3.6, 0.41, 44.79], [7.05, 3.01, 42.52], [2.41, 3.77, 42.52], [3.49, 3.01, 40.25], [3.6, 0.41, 40.25], [6.91, 3.22, 37.79], [2.39, 3.67, 37.91], [3.58, 2.89, 35.7], [3.95, 0.3, 35.78], [0.02, 1.68, 31.99], [2.36, 3.32, 33.26]], "relaxed_positions_A": [[6.18, 5.04, 7.62], [1.11, 0.03, 7.67], [0.1, 7.49, 9.14], [3.78, 2.51, 8.83], [3.23, 10.05, 8.92], [4.01, 5.01, 8.85], [3.36, 7.48, 8.81], [0.01, 2.48, 9.17], [5.47, 9.83, 10.43], [5.32, 5.29, 10.85], [1.97, 0.21, 11.01], [1.79, 4.81, 10.68], [3.59, 7.58, 12.42], [6.76, 2.49, 12.48], [7.1, 10.06, 12.54], [0.01, 5.02, 12.55], [0.38, 7.55, 12.55], [3.53, 2.58, 12.6], [5.17, 9.77, 14.13], [5.17, 5.33, 14.13], [1.61, 0.29, 14.47], [1.61, 4.74, 14.47], [7.1, 7.55, 15.96], [3.97, 2.52, 16.03], [3.56, 0.0, 16.08], [3.56, 5.03, 16.08], [3.16, 7.55, 16.12], [0.03, 2.52, 16.19], [5.52, 9.77, 17.68], [5.52, 5.33, 17.68], [1.95, 0.29, 18.03], [1.95, 4.74, 18.03], [3.59, 7.55, 19.52], [6.72, 2.52, 19.59], [0.0, 0.0, 19.63], [0.0, 5.03, 19.63], [0.41, 7.55, 19.68], [3.54, 2.52, 19.75], [5.17, 9.77, 21.24], [5.17, 5.33, 21.24], [1.61, 0.29, 21.58], [1.61, 4.74, 21.58], [7.1, 7.55, 23.08], [3.97, 2.52, 23.15], [3.56, 0.0, 23.19], [3.56, 5.03, 23.19], [3.16, 7.55, 23.24], [0.03, 2.52, 23.31], [5.52, 9.77, 24.8], [5.52, 5.33, 24.8], [1.95, 0.29, 25.14], [1.95, 4.74, 25.14], [3.59, 7.59, 26.66], [6.84, 2.5, 26.69], [-0.01, 10.05, 26.75], [0.03, 5.05, 26.67], [0.35, 7.57, 26.67], [3.54, 2.51, 26.77], [5.07, 9.98, 28.45], [5.1, 5.16, 28.22], [1.41, 0.07, 28.95], [1.51, 4.95, 28.79], [6.83, 7.37, 29.76], [3.46, 2.6, 30.07], [3.44, 0.03, 30.32], [3.62, 5.09, 30.09], [3.41, 7.53, 30.38], [6.66, 2.59, 29.85], [4.3, 0.33, 32.67], [5.41, 4.91, 31.9], [2.68, 6.07, 55.44], [4.93, 6.99, 56.23], [5.84, 6.35, 53.87], [5.96, 3.75, 53.63], [2.33, 6.31, 51.39], [4.82, 7.07, 51.5], [5.85, 6.34, 49.19], [5.96, 3.74, 49.18], [2.28, 6.34, 46.91], [4.77, 7.1, 46.91], [5.85, 6.34, 44.64], [5.96, 3.74, 44.64], [2.28, 6.34, 42.37], [4.77, 7.1, 42.37], [5.85, 6.34, 40.09], [5.96, 3.74, 40.09], [2.24, 6.26, 37.85], [4.72, 7.06, 37.84], [5.63, 6.32, 35.51], [6.11, 3.74, 35.16], [1.96, 6.05, 33.32], [4.37, 7.36, 33.33], [5.06, 9.42, 55.44], [0.18, 0.28, 56.23], [1.09, 9.7, 53.87], [1.2, 7.1, 53.63], [4.71, 9.67, 51.39], [0.07, 0.35, 51.5], [1.1, 9.7, 49.19], [1.21, 7.1, 49.18], [4.66, 9.7, 46.91], [0.02, 0.39, 46.91], [1.1, 9.7, 44.64], [1.21, 7.1, 44.64], [4.66, 9.7, 42.37], [0.02, 0.39, 42.37], [1.1, 9.7, 40.09], [1.21, 7.1, 40.09], [4.72, 9.67, 37.88], [0.01, 0.52, 37.91], [1.26, 9.62, 35.86], [1.06, 7.0, 35.64], [0.11, 8.07, 32.14], [0.11, 0.14, 33.57], [0.31, 2.71, 55.44], [2.56, 3.64, 56.23], [3.46, 2.99, 53.87], [3.58, 0.39, 53.63], [7.09, 2.95, 51.39], [2.45, 3.71, 51.5], [3.47, 2.98, 49.19], [3.58, 0.39, 49.18], [7.04, 2.98, 46.91], [2.4, 3.74, 46.91], [3.47, 2.98, 44.64], [3.58, 0.39, 44.64], [7.04, 2.98, 42.37], [2.4, 3.74, 42.37], [3.47, 2.98, 40.09], [3.58, 0.39, 40.09], [6.93, 3.15, 37.63], [2.39, 3.67, 37.8], [3.65, 2.9, 35.64], [3.72, 0.3, 35.61], [0.59, 2.25, 32.13], [2.82, 3.44, 33.1]], "largest_force_eV_per_A": 0.075}, "notes_on_the_results": {"warnings": ["Sr₃GeO's bare levels, and so the dipole, are those of its partly filled plane, and may be far from a real surface's. So may the line-up, where the crystals hardly bond.", "In r²SCAN's narrower gaps the two crystals' bands overlap, so charge that passes between them may make the offsets too small.", "The joined cell has rearranged, moving an atom of Sr in Sr₃GeO by 3.7 Å and an atom of Cd in CdSe by 3.3 Å, and another search could end elsewhere.", "Alone, the slab of Sr₃GeO has rearranged, moving an atom of Sr by 3.3 Å, much as in the joined cell. Its bare levels are that slab's, and the work is measured against it."]}, "run_times": ["structure search with the learned potential PET-MAD and D3 (136 atoms): 414 s on 16 vCPUs (AMD EPYC).", "r²SCAN+rVV10 potentials and edges of a bulk crystal in our DFT code, 2 runs (2 to 20 atoms): 6 to 9 s each on 16 vCPUs (AMD EPYC, Intel Xeon).", "HSE06 band edges of a bulk crystal in our DFT code (20 atoms): 9 s on 60 vCPUs (AMD EPYC).", "HSE06 band edges of a bulk crystal in our DFT code (2 atoms): 11 s on 16 vCPUs (Intel Xeon).", "r²SCAN+rVV10 relaxation of a slab in our DFT code, 5 runs (66 to 136 atoms): 28 to 1,567 s each on 16 vCPUs (AMD EPYC, Intel Xeon).", "r²SCAN+rVV10 single point of a slab in our DFT code, 5 runs (66 to 136 atoms): 40 to 367 s each on 16 vCPUs (AMD EPYC)."]}